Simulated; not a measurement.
{"title": "F dissolved in Pd₂Si, between its sites and at its vacancies", "series": ["F in silicides, at vacancies", "F in silicides, between the sites", "Light impurities in Pd₂Si, at Pd vacancies", "Light impurities in Pd₂Si, at Si vacancies", "Light impurities in Pd₂Si, between the sites"], "method": "Plane-wave PAW DFT in VASP 6.6.1, in a neutral periodic cell of the ideal crystal, of fixed size, with no spin–orbit coupling. The supercells have no spin, though PBEsol tested the guest's main structures for a moment. The learned potentials PET-OMat-S 1.0 and PET-MAD-S 1.6 proposed structures and shaped the optimiser's steps, and give none of the values. r²SCAN relaxed them with quicker settings: a coarse 2×2×2 k-mesh, a smearing of 0.2 eV, a cutoff of 400 eV, and softer PAW datasets, some with fewer semicore shells. Those also gave the guest's force constants, by central differences with the host held still. Its final energies are single points at 500 eV, with the recommended or harder datasets, on a 5×5×4 mesh in the coarse mesh's density (Harris's energy), extrapolated from a smearing of 0.1 eV to none. For those each structure was given any symmetry that it had within 0.1 Å, and stretched to those datasets' lattice, which was relaxed at 800 eV. r²SCAN+rVV10, PBEsol and RPBE gave single points at those structures on the coarse mesh, stretched to each one's own lattice (for r²SCAN+rVV10 only to first order, by the pressure), and take r²SCAN's correction for the mesh and its force constants. Each relaxed its own gases and elements.", "search": "Each potential relaxed the guest from starts all over the crystal and within 2.8 Å of each vacancy, and shook the lowest forms. Forms with a neighbour of another element in the vacancy, and the guest at that neighbour's site, were also sought. r²SCAN screened the unlike low ones by single points, and relaxed the likeliest. A lower form can be missed, and the guest meets no other defect or guest. Twenty random cases were searched again, harder and from another seed but with the same potentials. They gave no lower interstitial, and one trap that was 0.04 eV lower. ", "definitions": "A solution energy is that of putting one guest atom in the crystal, in the lowest form found, and is positive where that costs energy. It's static unless it has the zero-point energies, of the guest and the gas alone. At a vacancy the guest may take the empty site or lie beside it, and the removed atom joins its own pure element (face-centred cubic Pd; diamond-cubic Si), so those energies are lower in a crystal that is poor in that element, and the sites are not for one equilibrium. A binding energy is that gained when an interstitial guest meets a vacancy that is already there. A solubility is the guests per host atom in equilibrium with 1 bar of each named gas, for an ideal gas and guests that don't meet. Above about −2 it only says how far the guest's activity must fall for the solution to be dilute, and any compound that the guest forms with the host would cap it. Values at a temperature count the guest's own harmonic vibrations and its equivalent places, but not the host's vibrations, expansion, melting or changes of phase, which can be worth a decade or two. A relaxation volume is the defect's swelling of the crystal at a fixed shape: the rise in the cell's pressure times its volume, over the bulk modulus for an even scaling of the perfect crystal. A free crystal's can differ much where the crystal is anisotropic or its atoms shift under pressure, and a small one even in sign. The strain energy is roughly what the even swelling would release, and hasn't been taken off.", "known_errors": "We found no sound measurement for this sort of guest and host, so these values are unchecked. In tests, a still finer mesh moved solution and binding energies by up to 0.07 eV (6%) in eight cases, harder datasets at 600 eV by up to 0.04 eV (1%) in six, and a self-consistent density moved five solution energies by up to 0.03 eV (1%). Seventeen metals' vacancies were within 3% of a second program's. The fine mesh's own correction can be 0.6 eV (20 to 60%), so the other methods, which borrow it, aren't wholly independent. The cell's size wasn't tested. Relaxation volumes come from the coarse mesh, and were up to 12% off for five interstitials, and probably about 20% for copper's vacancy, though one doubtful test gave 50%.", "host": {"name": "Pd₂Si", "structure": "Fe₂P type", "space_group": "P-62m (189)", "r²SCAN lattice constants, Å": [6.475, 6.475, 3.509], "r²SCAN bulk modulus, under a uniform stretch with no relaxation, GPa": 197, "supercell": "108 sites, about 11 Å or more from their images", "formation energy, eV per atom": {"r²SCAN": -0.69, "r²SCAN+rVV10": -0.7, "PBEsol": -0.76, "RPBE": -0.66}, "r²SCAN mean Bader charges, e": {"Pd": -0.39, "Si": 0.77}}, "forms": {"as an interstitial": {"solution energy, eV": {"from F₂ gas": {"static": {"r²SCAN": -1.31, "r²SCAN+rVV10": -1.28, "PBEsol": -0.68, "RPBE": -0.87}, "with zero-point energies": {"r²SCAN": -1.29, "r²SCAN+rVV10": -1.26, "PBEsol": -0.66, "RPBE": -0.84}}, "from HF, leaving H₂": {"static": {"r²SCAN": 1.51, "r²SCAN+rVV10": 1.54, "PBEsol": 2.12, "RPBE": 1.83}, "with zero-point energies": {"r²SCAN": 1.45, "r²SCAN+rVV10": 1.48, "PBEsol": 2.06, "RPBE": 1.77}}}, "agreement": "r²SCAN, r²SCAN+rVV10, PBEsol and RPBE put the static solution energy from F₂ gas from -1.31 to -0.68 eV, a spread of 48% of r²SCAN's value.", "log₁₀ of the solubility in this form": {"under F₂": {"100 °C": {"r²SCAN": 13.0, "r²SCAN+rVV10": 12.6, "PBEsol": 4.5, "RPBE": 7.0}, "400 °C": {"r²SCAN": 5.3, "r²SCAN+rVV10": 5.1, "PBEsol": 0.6, "RPBE": 2.0}, "800 °C": {"r²SCAN": 1.8, "r²SCAN+rVV10": 1.7, "PBEsol": -1.2, "RPBE": -0.3}}, "under HF and H₂": {"100 °C": {"r²SCAN": -24.4, "r²SCAN+rVV10": -24.7, "PBEsol": -32.6, "RPBE": -28.7}, "400 °C": {"r²SCAN": -15.6, "r²SCAN+rVV10": -15.8, "PBEsol": -20.1, "RPBE": -18.0}, "800 °C": {"r²SCAN": -11.4, "r²SCAN+rVV10": -11.5, "PBEsol": -14.3, "RPBE": -12.9}}}, "r²SCAN's lowest form": {"form": "The guest lies 1.1 Å from the nearest site, which is one of Si.", "guest's nearest atoms' distances, Å": {"Si": [1.7]}, "guest's Bader charge, e": -0.9, "guest's Bader volume, Å³": 10.0, "quanta of the guest's vibrations, meV": [23, 23, 59], "relaxation volume, Å³": 14.2, "strain energy of the fixed cell, eV": 0.08, "atoms around the guest (x y z from it, Å)": "Si 0.00 0.00 1.70; Pd -0.64 -2.36 -0.71; Pd -1.72 1.73 -0.71; Pd 2.36 0.62 -0.71; Pd -2.43 -0.41 1.20; Pd 1.57 -1.90 1.20; Pd 0.86 2.31 1.20; Si 0.00 0.00 -2.90; Pd -2.31 -0.41 -2.45; Pd 1.51 -1.79 -2.45; Pd 0.80 2.21 -2.45"}}, "at the Pd vacancy": {"site": "Pd has 2 kinds of site, and its lowest vacancy found is on the Wyckoff site 3g with or without the guest.", "lone vacancy's formation energy, eV": {"r²SCAN": 1.56, "r²SCAN+rVV10": 1.7, "PBEsol": 1.72, "RPBE": 1.45}, "solution energy, with the making of the vacancy, eV": {"from F₂ gas": {"static": {"r²SCAN": -0.65, "r²SCAN+rVV10": -0.54, "PBEsol": 0.02, "RPBE": -0.29}, "with zero-point energies": {"r²SCAN": -0.63, "r²SCAN+rVV10": -0.52, "PBEsol": 0.04, "RPBE": -0.27}}, "from HF, leaving H₂": {"static": {"r²SCAN": 2.17, "r²SCAN+rVV10": 2.28, "PBEsol": 2.82, "RPBE": 2.4}, "with zero-point energies": {"r²SCAN": 2.11, "r²SCAN+rVV10": 2.21, "PBEsol": 2.76, "RPBE": 2.35}}}, "binding energy, eV": {"static": {"r²SCAN": 0.9, "r²SCAN+rVV10": 0.97, "PBEsol": 1.02, "RPBE": 0.88}, "with zero-point energies": {"r²SCAN": 0.9, "r²SCAN+rVV10": 0.97, "PBEsol": 1.02, "RPBE": 0.88}}, "agreement": "r²SCAN, r²SCAN+rVV10, PBEsol and RPBE put the static binding energy from 0.88 to 1.02 eV, a spread of 16% of r²SCAN's value.", "log₁₀ of the vacancies per host atom that would trap half of the guests": {"100 °C": {"r²SCAN": -13.1, "r²SCAN+rVV10": -14.0, "PBEsol": -14.8, "RPBE": -12.8}, "400 °C": {"r²SCAN": -7.7, "r²SCAN+rVV10": -8.2, "PBEsol": -8.6, "RPBE": -7.5}, "800 °C": {"r²SCAN": -5.2, "r²SCAN+rVV10": -5.5, "PBEsol": -5.8, "RPBE": -5.1}}, "in r²SCAN": {"form": "The guest lies 1.1 Å from the nearest site, which is one of Pd. Site with no atom of its own within 0.7 Å: Pd (1.1 Å from the guest).", "guest's nearest atoms' distances, Å": {"Si": [1.69]}, "guest's Bader charge, e": -0.89, "guest's Bader volume, Å³": 11.3, "quanta of the guest's vibrations, meV": [21, 25, 59], "relaxation volume, Å³": 6.4, "strain energy of the fixed cell, eV": 0.02, "atoms around the guest (x y z from it, Å)": "Si -0.03 0.91 -1.43; Pd 1.73 -0.91 -1.57; Pd 1.64 -0.82 2.05; Si 0.07 1.00 2.65; Pd 2.44 1.52 0.26; Pd -2.40 0.65 -1.54; Pd -1.41 2.64 0.23; Pd -2.26 0.61 2.05; Si 0.19 -2.80 -1.60; Si -3.12 -0.85 0.26; Pd -0.57 -0.79 -3.16; Si 3.35 -0.83 0.26; Si 0.18 -2.80 2.04; Pd -2.18 -2.31 -1.44"}}, "at the Si vacancy": {"site": "Si has 2 kinds of site, and its lowest vacancy found is on the Wyckoff site 2c with or without the guest.", "lone vacancy's formation energy, eV": {"r²SCAN": 2.32, "r²SCAN+rVV10": 2.52, "PBEsol": 2.95, "RPBE": 2.1}, "solution energy, with the making of the vacancy, eV": {"from F₂ gas": {"static": {"r²SCAN": 0.31, "r²SCAN+rVV10": 0.47, "PBEsol": 1.41, "RPBE": 0.61}, "with zero-point energies": {"r²SCAN": 0.32, "r²SCAN+rVV10": 0.48, "PBEsol": 1.42, "RPBE": 0.63}}, "from HF, leaving H₂": {"static": {"r²SCAN": 3.13, "r²SCAN+rVV10": 3.29, "PBEsol": 4.21, "RPBE": 3.31}, "with zero-point energies": {"r²SCAN": 3.07, "r²SCAN+rVV10": 3.22, "PBEsol": 4.14, "RPBE": 3.25}}}, "binding energy, eV": {"static": {"r²SCAN": 0.7, "r²SCAN+rVV10": 0.77, "PBEsol": 0.87, "RPBE": 0.62}, "with zero-point energies": {"r²SCAN": 0.7, "r²SCAN+rVV10": 0.78, "PBEsol": 0.87, "RPBE": 0.63}}, "agreement": "r²SCAN, r²SCAN+rVV10, PBEsol and RPBE put the static binding energy from 0.62 to 0.87 eV, a spread of 36% of r²SCAN's value.", "log₁₀ of the vacancies per host atom that would trap half of the guests": {"100 °C": {"r²SCAN": -10.2, "r²SCAN+rVV10": -11.2, "PBEsol": -12.5, "RPBE": -9.2}, "400 °C": {"r²SCAN": -6.0, "r²SCAN+rVV10": -6.5, "PBEsol": -7.2, "RPBE": -5.4}, "800 °C": {"r²SCAN": -4.0, "r²SCAN+rVV10": -4.4, "PBEsol": -4.8, "RPBE": -3.7}}, "in r²SCAN": {"form": "The guest lies 0.72 Å from the nearest site, which is one of Si. Sites with no atom of their own within 0.7 Å: Si (0.7 Å from the guest), Si (2.8 Å from the guest). An atom of Si (1.7 Å from the guest) lies off the sites, or shares one.", "guest's nearest atoms' distances, Å": {"Si": [1.74]}, "guest's Bader charge, e": -0.88, "guest's Bader volume, Å³": 10.4, "quanta of the guest's vibrations, meV": [23, 23, 49], "relaxation volume, Å³": 6.2, "strain energy of the fixed cell, eV": 0.02, "atoms around the guest (x y z from it, Å)": "Si 0.00 0.00 1.74; Pd -2.41 -0.44 -0.78; Pd 1.59 -1.87 -0.78; Pd 0.83 2.31 -0.78; Pd -0.64 -2.37 1.09; Pd -1.73 1.74 1.09; Pd 2.37 0.63 1.09; Pd -0.70 -2.01 -2.55; Pd -1.39 1.60 -2.55; Pd 2.08 0.40 -2.55"}}}, "run_times": ["a perfect crystal, relaxed in r²SCAN in VASP, 4 runs (1 to 9 atoms): 72 to 520 s each on 32 vCPUs (AMD EPYC, Intel Xeon).", "a perfect crystal, relaxed in PBEsol in VASP, 3 runs (1 to 9 atoms): 35 to 534 s each on 32 vCPUs (AMD EPYC, Intel Xeon).", "a perfect crystal, relaxed in RPBE in VASP, 3 runs (1 to 9 atoms): 33 to 388 s each on 32 vCPUs (AMD EPYC, Intel Xeon).", "a perfect crystal, relaxed in r²SCAN+rVV10 in VASP, 3 runs (1 to 9 atoms): 38 to 1,070 s each on 32 vCPUs (AMD EPYC, Intel Xeon).", "a reference gas, relaxed in r²SCAN in VASP, with its vibrations, 3 runs (2 atoms): 197 to 355 s each on 16 vCPUs (AMD EPYC, Intel Xeon).", "a reference gas, relaxed in PBEsol in VASP, with its vibrations, 3 runs (2 atoms): 142 to 195 s each on 16 vCPUs (AMD EPYC, Intel Xeon).", "a reference gas, relaxed in RPBE in VASP, with its vibrations, 3 runs (2 atoms): 90 to 153 s each on 16 vCPUs (AMD EPYC).", "a reference gas, relaxed in r²SCAN+rVV10 in VASP, with its vibrations, 3 runs (2 atoms): 550 to 829 s each on 16 vCPUs (AMD EPYC).", "single points in r²SCAN and r²SCAN+rVV10 in VASP, with Bader charges by critic2, and r²SCAN's levels on the fine mesh, 8 runs (107 to 109 atoms): 1,600 to 6,039 s each on 32 vCPUs (AMD EPYC, Intel Xeon).", "a PBEsol single point in VASP, on the coarse mesh, 8 runs (107 to 109 atoms): 439 to 723 s each on 16 vCPUs (AMD EPYC, Intel Xeon).", "a RPBE single point in VASP, on the coarse mesh, 8 runs (107 to 109 atoms): 447 to 691 s each on 16 vCPUs (AMD EPYC).", "a search for forms and paths with the learned potential PET-OMat-S 1.0, which only proposes structures (109 atoms): 1,402 s on 8 vCPUs (AMD EPYC).", "a search for forms and paths with the learned potential PET-MAD-S 1.6, which only proposes structures (109 atoms): 1,504 s on 8 vCPUs (AMD EPYC).", "the choice of the next runs, with any further paths from the learned potential PET-OMat-S 1.0, 8 runs: 1 to 3 s each on 4 vCPUs (AMD EPYC, Intel Xeon).", "a r²SCAN single point in VASP, to screen a proposed structure, 47 runs (107 to 109 atoms): 421 to 1,339 s each on 16 vCPUs (AMD EPYC, Intel Xeon).", "a r²SCAN relaxation in VASP, with the guest's force constants, 5 runs (108 to 109 atoms): 1,914 to 3,617 s each on 32 vCPUs (AMD EPYC).", "a r²SCAN search for a saddle in VASP, with the guest's force constants and a descent to its ends, 3 runs (109 atoms): 4,606 to 7,129 s each on 32 vCPUs (AMD EPYC).", "a r²SCAN search for a saddle in VASP, from an elastic band, with the guest's force constants and a descent to its ends (109 atoms): 12,478 s on 32 vCPUs (Intel Xeon).", "PBEsol single points in VASP, with and without spin, 4 runs (108 to 109 atoms): 1,330 to 1,788 s each on 16 vCPUs (AMD EPYC).", "a search for single sites' forms with the learned potential PET-MAD-S 1.6, which only proposes structures, 2 runs (107 atoms): 1,439 to 1,622 s each on 4 vCPUs (AMD EPYC).", "a search for single sites' forms with the learned potential PET-OMat-S 1.0, which only proposes structures, 2 runs (107 atoms): 1,088 to 1,209 s each on 4 vCPUs (AMD EPYC).", "a r²SCAN relaxation in VASP, 4 runs (107 atoms): 832 to 959 s each on 32 vCPUs (AMD EPYC, Intel Xeon).", "a search for the guest's forms at a vacancy with the learned potential PET-OMat-S 1.0, which only proposes structures, 4 runs (108 atoms): 251 to 572 s each on 8 vCPUs (AMD EPYC, Intel Xeon).", "a search for the guest's forms at a vacancy with the learned potential PET-MAD-S 1.6, which only proposes structures, 2 runs (108 atoms): 383 to 647 s each on 8 vCPUs (AMD EPYC)."]}